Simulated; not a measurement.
{"property": "nucleation of a metal on a surface: a small cluster, flat against heaped", "metal": "Mg", "atoms": 3, "substrate": "graphene", "series": ["Mg clusters on graphene, by the number of atoms", "Clusters of 3 atoms on graphene, by the metal", "Clusters of 3 Mg atoms, by the substrate"], "slab": "It's one free-standing layer. Its cell has 50 atoms.", "method": "Plane-wave PAW DFT, with a dipole correction, a 4×4 k-mesh and 0.05 eV of Gaussian smearing, from which the energies are extrapolated to none. r²SCAN+rVV10 (cutoff 450 eV) chose the structures. PBEsol (420 eV) and rev-vdW-DF2 (420 eV) relaxed those again wherever they give a value, with no wider search. Each of these has its own lattice constant. In the DFT code each final energy had a search for lower electronic states with collinear spins, which doesn't try every magnetic order. There is no spin–orbit, zero-point or thermal term, and no vibrations were calculated. The free atom is in each method's lowest state, which needn't be the real atom's.", "search": "The learned potentials PET-MAD-S v1.6.0 and PET-OMat-S v1.0.0 (with D3) and a third one relaxed 370 random, grown and altered starts, and any that split or came within 4.3 Å of its periodic image was dropped. r²SCAN+rVV10 at 450 eV on a 2×2 k-mesh shifted off Γ began to relax 17 of their low structures, and went on with 11, of which 4 had the full settings. A potential also chose some of the relaxations' steps, but every structure here ends on DFT's own forces (at most 0.06 eV/Å, or 0.08 in the other relaxed methods).", "definitions": "A cluster is heaped if an atom sits on top of others, or stands over 1.2 Å above one and clearly further from the slab, so an upright one counts. Any other is called flat, and can be tilted, puckered or even three-dimensional. Either may be a saddle. One under which a bond of the slab has parted counts apart, as reacted. Reactions, alloying and defects weren't searched for. But for their difference, the energies are of the lower of flat and heaped, and a positive binding is a gain.", "known_errors": "This method missed our own marks against measurements. In r²SCAN+rVV10, dimers' binding on metals had a median error of 47% (0.09 eV; always guessing the measured median gives 34%), too strong in 6 of 14, with the right sign in 10 of 11 changes over 0.1 eV. Lone atoms' binding, nearly all on metals, had a median error of 26% (0.53 eV; always guessing the measured median gives 15%), too strong in 21 of 26, with the right sign in 48 of 62 changes over 0.1 eV. Whether the flat cluster of six is the lower gave the observed wetting in 50 of 59 pairs, and wrongly said 'wets' in 9 and 'does not wet' in 0, while guessing that metals alone are wetted gets 50. No nitride, silica or passivated face was among these. A search of twice the effort from another seed, on 25 random pairs of this sort, ended over 0.1 eV lower for 8 of 129 structures and as much higher for 1 (by at most 1.2 eV, or 11% of that one's binding against free atoms). It found 6 forms that the first hadn't, and missed 3. With a denser mesh (and a metal one layer thicker) or a wider sheet, the binding per atom of 12 clusters of four against free atoms moved by at most 0.09 eV (2%). Heaped less flat moved by at most 0.11 eV (10% of its mean size), but for one case whose new search missed the lowest heap, by 2.0 eV.", "energies_eV": {"heaped less flat, for the whole cluster (positive if flat is lower)": {"r²SCAN+rVV10": 0.12, "PBEsol": 0.03, "rev-vdW-DF2": 0.04}, "binding per atom, against lone adatoms": {"r²SCAN+rVV10": 0.2, "PBEsol": 0.22, "rev-vdW-DF2": 0.07}, "binding of the last atom, against a lone adatom": {"r²SCAN+rVV10": 0.5, "PBEsol": 0.49, "rev-vdW-DF2": 0.15}, "energy per atom over the bulk metal": {"r²SCAN+rVV10": 1.48, "PBEsol": 1.44, "rev-vdW-DF2": 1.15}, "binding per atom, against free atoms": {"r²SCAN+rVV10": 0.34, "PBEsol": 0.28, "rev-vdW-DF2": 0.22}}, "agreement_on_the_sign": {"heaped less flat, for the whole cluster (positive if flat is lower)": "too close to tell, as a value is within 0.05 eV of zero", "binding per atom, against lone adatoms": "all 3 methods agree"}, "changes_of_form": ["Of the heaped structures that r²SCAN+rVV10 followed, 6 became flat. So the one that is given may be barely stable, or a saddle."], "structures_in_r²SCAN+rVV10": {"surface_cell_ang": [[12.27, 0.0], [6.14, 10.63]], "flat": {"shape": "a line", "raised_atoms": 0, "distances_between_neighbours_ang": [3.02, 3.04], "each_atom's_nearest_in_the_slab_ang": ["C 2.83, C 2.83", "C 3.26", "C 2.79, C 2.81, C 2.82, C 2.85, C 2.87, C 2.88"], "heights_over_the_clean_slab's_highest_atom_but_H_ang": [2.74, 3.05, 2.43], "largest_move_of_a_slab_atom_but_H_ang": 0.05, "atoms'_Hirshfeld_moments_muB": [-0.4, -0.1, -0.4], "moment_of_the_cell_muB": -1.0, "work_function_eV": 3.0, "binding_within_the_cluster_lifted_off_and_frozen_eV": 0.18, "binding_of_that_frozen_cluster_to_the_slab_eV": 0.83, "distance_to_its_periodic_image_ang": 6.3, "atoms_from_its_middle_ang": ["Mg 3.00 0.03 0.00", "Mg -0.02 -0.01 0.31", "Mg -2.97 -0.02 -0.31"], "nearest_slab_atoms_ang": ["C -4.18 -0.70 -2.73", "C -4.18 0.72 -2.73", "C -2.94 -1.41 -2.76", "C 3.19 0.72 -2.73", "C 3.19 -0.70 -2.73", "C -2.94 1.43 -2.76", "C -1.72 -0.70 -2.80", "C -1.72 0.72 -2.79", "C 1.96 1.43 -2.76", "C 0.74 -0.70 -2.78", "C 0.74 0.72 -2.78", "C 1.96 -1.41 -2.76", "C 4.42 1.43 -2.72", "C 4.42 -1.41 -2.72"]}, "heaped": {"shape": "planar", "raised_atoms": 1, "distances_between_neighbours_ang": [3.25, 3.26, 3.26], "each_atom's_nearest_in_the_slab_ang": ["C 3.90", "C 3.82", "C 6.50"], "heights_over_the_clean_slab's_highest_atom_but_H_ang": [3.72, 3.72, 6.48], "largest_move_of_a_slab_atom_but_H_ang": 0.02, "bader_charge_e": 0.1, "atoms'_Hirshfeld_moments_muB": [0.0, 0.0, 0.0], "moment_of_the_cell_muB": 0.0, "work_function_eV": 4.14, "binding_within_the_cluster_lifted_off_and_frozen_eV": 0.62, "binding_of_that_frozen_cluster_to_the_slab_eV": 0.28, "distance_to_its_periodic_image_ang": 9.1, "atoms_from_its_middle_ang": ["Mg -1.22 -1.09 -0.92", "Mg 0.91 1.36 -0.92", "Mg 0.31 -0.27 1.84"], "nearest_slab_atoms_ang": ["C 1.54 1.82 -4.66", "C -2.14 -1.72 -4.65", "C 1.54 0.40 -4.66", "C -2.14 -0.30 -4.66", "C 0.31 2.53 -4.66", "C -0.91 -2.43 -4.65", "C -0.91 0.40 -4.66", "C 0.31 -1.72 -4.66", "C 0.31 -0.30 -4.66", "C -0.91 1.82 -4.66"]}}, "lone_adatom": {"binding_against_the_free_atom_eV": {"r²SCAN+rVV10": 0.14, "PBEsol": 0.06, "rev-vdW-DF2": 0.15}, "in_r²SCAN+rVV10": {"each_atom's_nearest_in_the_slab_ang": ["C 3.87"], "heights_over_the_clean_slab's_highest_atom_but_H_ang": [3.6], "largest_move_of_a_slab_atom_but_H_ang": 0.02, "bader_charge_e": 0.06, "atoms'_Hirshfeld_moments_muB": [0.0], "moment_of_the_cell_muB": 0.0, "work_function_eV": 4.33}}, "free_atom's_unpaired_electrons": {"r²SCAN+rVV10": 0.0, "PBEsol": 0.0, "rev-vdW-DF2": 0.0}, "bulk_metal_cohesive_energy_eV": {"r²SCAN+rVV10": 1.82, "PBEsol": 1.72, "rev-vdW-DF2": 1.37}, "clean_slab_in_r²SCAN+rVV10": {"work_function_eV": 4.27}, "other_runs": "Those of the lone adatom, the clean slab and the other references are in this pair's record of two atoms, and each smaller cluster's in its own.", "run_times": ["relaxations with a learned potential, and not DFT, 4 runs (53 atoms): 1 to 16 s each on one shared H100.", "search for a cluster's structures on the learned potential PET-MAD-S v1.6.0 (53 atoms): 156 s on 8 vCPUs (Intel Xeon).", "search for a cluster's structures on the learned potential PET-OMat-S v1.0.0 (53 atoms): 269 s on 8 vCPUs (AMD EPYC).", "r²SCAN+rVV10 points of a first look at a cluster, in the DFT code, 6 runs (53 atoms): 62 to 157 s each on 8 vCPUs (AMD EPYC 9755, Intel Xeon).", "r²SCAN+rVV10 points of a first look at a cluster (first steps chosen on PET-MAD-S v1.6.0, corrected to them), in the DFT code, 6 runs (53 atoms): 78 to 150 s each on 8 vCPUs (AMD EPYC 9755, Intel Xeon).", "r²SCAN+rVV10 points of a first look at a cluster (first steps chosen on PET-OMat-S v1.0.0, corrected to them), in the DFT code, 5 runs (53 atoms): 77 to 182 s each on 8 vCPUs (AMD EPYC 9755, Intel Xeon).", "r²SCAN+rVV10 points that relax a cluster (first steps chosen on PET-OMat-S v1.0.0, corrected to them), in the DFT code, 4 runs (53 atoms): 195 to 1,278 s each on 8 vCPUs (AMD EPYC, Intel Xeon).", "r²SCAN+rVV10 points that relax a cluster (first steps chosen on PET-MAD-S v1.6.0, corrected to them), in the DFT code, 4 runs (53 atoms): 119 to 334 s each on 8 vCPUs (AMD EPYC 9755, Intel Xeon).", "r²SCAN+rVV10 points that relax a cluster, in the DFT code, 2 runs (53 atoms): 87 to 157 s each on 8 vCPUs (AMD EPYC 9755, Intel Xeon).", "r²SCAN+rVV10 points that relax a cluster, with the search for lower states (first steps chosen on PET-OMat-S v1.0.0, corrected to them), in the DFT code (53 atoms): 451 s on 16 vCPUs (Intel Xeon).", "r²SCAN+rVV10 points that relax a cluster, with the search for lower states, in the DFT code, 3 runs (53 atoms): 142 to 405 s each on 16 vCPUs (AMD EPYC, Intel Xeon, Intel Xeon 6975P-C).", "PBEsol points that relax a cluster, with the search for lower states (first steps chosen on PET-OMat-S v1.0.0, corrected to them), in the DFT code (53 atoms): 992 s on 16 vCPUs (Intel Xeon).", "rev-vdW-DF2 points that relax a cluster, with the search for lower states (first steps chosen on PET-OMat-S v1.0.0, corrected to them), in the DFT code (53 atoms): 351 s on 16 vCPUs (Intel Xeon).", "r²SCAN+rVV10 single points of a cluster lifted off its slab, with the search for lower states, in the DFT code, 2 runs (3 atoms): 124 to 260 s each on 8 vCPUs (AMD EPYC 9755, Intel Xeon).", "PBEsol points that relax a cluster, with the search for lower states, in the DFT code (53 atoms): 64 s on 16 vCPUs (AMD EPYC).", "rev-vdW-DF2 points that relax a cluster, with the search for lower states, in the DFT code (53 atoms): 98 s on 16 vCPUs (AMD EPYC)."]}